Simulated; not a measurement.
{"formula": "NaCmTe2", "space_group": "R-3m", "property": "Bader charges", "method": {"name": "r²SCAN+rVV10, with Bader's analysis of the density", "program": "our DFT code", "known_error": "In our tests on over 100 crystals, our DFT code's and VASP's mean charges of an element differed by 0.01 e in the median, and by about 0.3 e at most, in perchlorates, where our DFT code's match a calculation with all the electrons."}, "notes": ["A Bader charge is not an oxidation state: in a salt it's usually smaller, and in an alloy it also counts how the atoms share the space.", "Our own script averages the atoms' charges, and gives any maximum of the density on a bond between two like atoms of a non-metal or metalloid to those atoms.", "The values leave out spin–orbit coupling.", "The remaining notes are on the crystal's structure and ground state.", "Nearly all the compounds of Cm from which the hull is built are copies of like elements' compounds, so a missing competing phase is likelier than usual.", "The gap in r²SCAN+rVV10 is typically 20 to 30% too narrow, by our tests.", "With spin–orbit coupling a gap in r²SCAN+rVV10 is usually too narrow, so it needn't be nearer the real one than the gap without.", "r²SCAN+rVV10 can choose the wrong magnetic order, or give one to a crystal that really has none."], "structure": {"cell": {"a": 4.471, "c": 22.275}, "sites": [["Na", "3a", 0, 0, 0], ["Cm", "3b", 0, 0, 0.5], ["Te", "6c", 0, 0, 0.2466]], "relaxed_in": "r²SCAN+rVV10", "starting_structure": "a guess, made by putting other elements into another crystal's structure, with its cell estimated from like compounds, by learned potentials and a fit to DFT's volumes"}, "values": {"mean_charges_e": {"Na": 0.86, "Cm": 1.66, "Te": -1.26}, "mean_basin_volumes_Å3": {"Na": 10.1, "Cm": 22.0, "Te": 48.2}}, "ground_state": {"method": "r²SCAN+rVV10", "program": "our DFT code", "energy_above_hull_meV_per_atom": 0, "magnetic_order": "antiferromagnetic"}, "run_times": {"this_property": ["Our DFT code, r²SCAN+rVV10 single point with Bader charges (8 atoms, 196 k-points, spin-polarised): 40 s on 16 vCPUs (Intel Xeon)."]}}